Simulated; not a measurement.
{"property": "local vibrational modes of a defect", "host": "bixbyite Y₂O₃", "formula": "Y2O3", "defect": "Ge on a site of Y paired with an interstitial H", "symbol": "Ge_Y–H_i", "charge": "+2", "space_group_of_the_host": "Ia-3", "series": ["Local modes of an interstitial H paired with another defect, in bixbyite Y₂O₃", "Local modes of Ge_Y–H_i in bixbyite Y₂O₃, by charge", "Local modes of Ge_Y–H_i(+2) across hosts"], "method": "Every value is calculated by DFT, and not measured, in the plane-wave PAW program VASP 6.6.1, and is in the meta-GGA r²SCAN unless it's under another method's name. The cell has 80 sites, on the lattice of r²SCAN in our DFT code, with one mean-value k-point, a cutoff of 500 eV and the PAW files Ge_d, H_GW, O_GW_new and Y_sv. Its charge has a uniform background, and its forces no correction for that. Each run began with a rough one in PBEsol, from neutral atoms, whose mismatch in charge can set off a BRMIX warning there. The form and spin that it starts from were the lowest at this charge in HSE06, in a search of many sites, shapes and spins in our DFT code, on an earlier build, in which this charge is stable for some Fermi levels. That leaves out states whose carrier spreads into the host's bands. Such a search misses a lower form in about 4% of cases. r²SCAN relaxed that start, and moved the light atom (H#1) by ±0.02 Å along three axes. The other force constants began as the perfect supercell's in r²SCAN, with guessed springs for new bonds. Those that a local mode needs were then calculated, by further moves along it, until at least 95% of it lay along calculated moves. That analysis is by our own code. To compare methods, the screened hybrid HSE06 and the GGAs PBEsol and RPBE were each set to relax the defect in that cell, and to move it there along the highest of those modes, up to three (only the highest of a degenerate set), allowing for a small change in their shape. All keep that one lattice. Each method's own would change its values. A stretch's anharmonic levels solve Schrödinger's equation on r²SCAN's curve along that mode alone. That leaves out its coupling to bends, rotation and the neighbours' own motion, which matters most for H between two atoms or in a strong hydrogen bond. There is no dispersion term, spin–orbit coupling, temperature or zero-point expansion of the lattice.", "lab_check": "For modes of H, r²SCAN passed a check against 43 measured lines, mostly stretches, in Si, Ge, III–V and II–VI compounds and oxides. Taking the anharmonic fundamental where one is given, it was 3.3% off on average and 12% at worst, and its changes between defects in one host were 15% off, with the right sign in all 61 that were over 3%. Ten of those stretches have only a harmonic value, which was 5% too high on average. With the same anharmonic shifts, HSE06 was about 4% off (mostly too high), PBEsol 6% (mostly too low) and RPBE 3%. Over both H and heavier atoms, 45 isotope shifts were 4.6% off. Most of the measured lines were read in abstracts, reviews and tables, and no mode in a gap of the host's bands was among them.", "known_error": "In 95 defects in oxides, nitrides and other crystals with wide gaps, a cell of about twice this size changed local modes by 0.5% on average and 2.6% at most, but for one that relaxed otherwise. A 2×2×2 k-mesh changed those of about 120 defects by 0.2% on average and 3% at most. Harder PAW files at 950 eV changed 115 defects' modes by 0.5% on average and 7% at most. Moving every atom changed three defects' by at most 0.2%. A mode near a band's edge can count as local in one cell and not in another, and one can be missed if it's weakly localised, above all in a gap, or if it lies mostly on a displaced neighbour. Under 1,000 cm⁻¹ HSE06's values, which come from its forces, are now and then rough. ", "definitions": "A local mode here lies outside the perfect crystal's phonon bands (over 1% above their top, or in a gap and 2.5% clear of them), and has at least 30% of its kinetic energy on the light atoms and their neighbours. The defect's other atoms may have modes of their own, which are given apart, and only where they were calculated and lie over 2% above the bands. The point group is that of the atoms within about 3 Å of the defect, to 0.05 Å. Modes that it makes degenerate are given as one, at their mean, since the cell's shape and its k-points can split them, and can lower the point group too. Wavenumbers are harmonic unless they're called anharmonic, and are for each element's commonest isotope. Whether a mode shows in infrared absorption or Raman scattering isn't calculated. A light atom's force constants and own wavenumbers are with every other atom held, along its three principal axes, and aren't lines of a spectrum. Its quartiles are those of the wavenumbers among which its kinetic energy along that axis is shared once all atoms move. Inside the host's bands these are rough, since they rest mostly on the perfect crystal's force constants, and are no sharp lines. A small v is a vacancy.", "structure_in_r²SCAN": {"shape": "One H lies between the sites, with 1 O at 0.99 Å. One Ge lies on a 6-fold site of Y, with 4 O at 1.80 to 1.83 Å. Those two atoms are 4.05 Å apart.", "point_group": "C1", "atoms_Å": {"H#1": "0.000 0.000 0.000", "O#2": "-0.612 0.695 0.341", "Y#3": "0.156 -0.094 2.329", "Y#4": "-2.557 0.213 -0.817", "Y#5": "0.140 2.590 -0.778", "Ge#6": "-2.448 2.584 1.929", "O#7": "1.144 -1.218 0.632"}, "largest_force_left_eV/Å": 0.008}, "electrons_in_r²SCAN": {"net_spin_μB": 0, "least_gap_within_one_spin_at_the_k_point_eV": 4.41, "energies_of_other_net_spins_above_it_unrelaxed_eV": {"2 μB": 4.47}}, "top_of_the_host's_phonon_bands_in_r²SCAN": "619 cm⁻¹, from the force constants of a perfect cell of 160 sites. Those lack the long-range field of the longest longitudinal optical waves, which may lie higher, or in a gap. Without that field a gap among the optical bands can also close, and a mode in it then isn't listed.", "local_modes": [{"r²SCAN_wavenumber_cm⁻¹": 3306, "degeneracy": 1, "lies": "434% above the host's phonon bands", "motion": "It mainly stretches O#2–H#1.", "shares_of_its_kinetic_energy": {"H#1": 0.94, "O#2": 0.06}, "moves_for_a_longest_of_1": {"H#1": "0.60 -0.69 -0.41", "O#2": "-0.04 0.04 0.02"}, "changes_of_bonds_with_those_moves": {"H#1–O#2": 1.06, "H#1–Y#3": 0.34, "H#1–Y#4": 0.5, "H#1–Y#5": 0.51}, "direction_of_H#1's_move": "12° from a ⟨111⟩ direction", "isotopes_in_r²SCAN": [{"change": "D in place of H at H#1", "wavenumber_cm⁻¹": 2406, "shift_cm⁻¹": -900.2, "ratio_of_H's_to_D's": 1.374}, {"change": "¹⁸O in place of ¹⁶O at O#2", "wavenumber_cm⁻¹": 3295, "shift_cm⁻¹": -10.6}], "anharmonic_in_r²SCAN": {"fundamental_cm⁻¹": "not given, as the stretch pulls on the neighbours too hard for one coordinate to describe it, which makes its harmonic value rough too", "change_in_O#2–H#1_in_Å_and_energy_in_eV": ["-0.263 2.863", "-0.132 0.474", "0.000 0.000", "0.132 0.238", "0.263 0.694", "0.395 1.154", "0.527 1.543"]}, "by_method_cm⁻¹": {"r²SCAN": 3306, "HSE06": 3392, "PBEsol": 3033, "RPBE": 3205}, "methods'_range_as_%_of_their_mean": 11.1}, {"r²SCAN_wavenumber_cm⁻¹": 962, "degeneracy": 1, "lies": "55% above the host's phonon bands", "motion": "H#1 moves across its bond to O#2: a bend, or wag.", "shares_of_its_kinetic_energy": {"H#1": 0.92, "O#2": 0.05}, "moves_for_a_longest_of_1": {"H#1": "-0.30 0.24 -0.92", "O#2": "0.03 -0.03 0.03"}, "changes_of_bonds_with_those_moves": {"H#1–Y#3": 0.96, "H#1–Y#4": -0.58, "H#1–Y#5": -0.49}, "direction_of_H#1's_move": "23° from a ⟨100⟩ direction", "isotopes_in_r²SCAN": [{"change": "D in place of H at H#1", "wavenumber_cm⁻¹": 718, "shift_cm⁻¹": -244.8, "ratio_of_H's_to_D's": 1.341}, {"change": "¹⁸O in place of ¹⁶O at O#2", "wavenumber_cm⁻¹": 960, "shift_cm⁻¹": -2.4}], "by_method_cm⁻¹": {"r²SCAN": 962, "HSE06": 988, "PBEsol": 984, "RPBE": 959}, "methods'_range_as_%_of_their_mean": 2.9}, {"r²SCAN_wavenumber_cm⁻¹": 893, "degeneracy": 1, "lies": "44% above the host's phonon bands", "motion": "H#1 moves across its bond to O#2: a bend, or wag.", "shares_of_its_kinetic_energy": {"H#1": 0.94, "O#2": 0.04}, "moves_for_a_longest_of_1": {"H#1": "-0.73 -0.68 0.06", "O#2": "0.04 0.03 0.00"}, "changes_of_bonds_with_those_moves": {"H#1–Y#4": -0.63, "H#1–Y#5": 0.71}, "direction_of_H#1's_move": "4° from a ⟨110⟩ direction", "isotopes_in_r²SCAN": [{"change": "D in place of H at H#1", "wavenumber_cm⁻¹": 657, "shift_cm⁻¹": -235.6, "ratio_of_H's_to_D's": 1.358}, {"change": "¹⁸O in place of ¹⁶O at O#2", "wavenumber_cm⁻¹": 891, "shift_cm⁻¹": -1.8}], "by_method_cm⁻¹": {"r²SCAN": 893, "HSE06": 931, "PBEsol": 916, "RPBE": 888}, "methods'_range_as_%_of_their_mean": 4.8}], "modes_above_the_bands_on_the_defect's_other_atoms": [{"r²SCAN_wavenumber_cm⁻¹": 687, "atom_with_the_largest_share": "O (65%), 5.8 Å from the nearest light atom, with Ge at 1.80 Å, Y at 2.42 Å, Y at 2.46 Å, Y at 2.46 Å, O at 2.81 Å, O at 2.92 Å, O at 2.93 Å and O at 3.01 Å"}, {"r²SCAN_wavenumber_cm⁻¹": 653, "atom_with_the_largest_share": "O (35%), 4.0 Å from the nearest light atom, with Ge at 1.83 Å, Y at 2.40 Å, Y at 2.44 Å, Y at 2.51 Å, O at 2.81 Å, O at 2.82 Å, O at 2.93 Å and O at 2.99 Å"}, {"r²SCAN_wavenumber_cm⁻¹": 636, "atom_with_the_largest_share": "O (27%), 3.7 Å from the nearest light atom, with Ge at 1.82 Å, Y at 2.42 Å, Y at 2.60 Å, Y at 2.60 Å, O at 2.91 Å, O at 2.92 Å, O at 2.93 Å and O at 2.96 Å"}], "light_atoms_in_r²SCAN": [{"atom": "H#1", "neighbours_Å": {"O#2": 0.987, "Y#3": 2.336, "Y#4": 2.693, "Y#5": 2.708}, "nearest_N_O_or_F_that_it_faces": "O#7, at 1.79 Å from it and 2.61 Å from O#2, with an angle of 139° at the H", "principal_axes": [{"axis": "-0.60 0.69 0.41", "force_constant_eV/Å²": 38.2, "own_wavenumber_cm⁻¹": 3210, "quartiles_cm⁻¹": [3310, 3310, 3310]}, {"axis": "0.30 -0.28 0.91", "force_constant_eV/Å²": 3.22, "own_wavenumber_cm⁻¹": 933, "quartiles_cm⁻¹": [960, 960, 960]}, {"axis": "0.74 0.67 -0.04", "force_constant_eV/Å²": 2.81, "own_wavenumber_cm⁻¹": 871, "quartiles_cm⁻¹": [890, 890, 890]}], "harmonic_zero_point_energy_saved_by_D_meV": 89}], "bonds_by_method_Å": {"H#1–O#2": {"r²SCAN": 0.987, "HSE06": 0.983, "PBEsol": 1.01, "RPBE": 0.995}, "H#1···O#7": {"r²SCAN": 1.786, "HSE06": 1.779, "PBEsol": 1.713, "RPBE": 1.768}}, "host_crystal": {"primitive_cell_Å": ["5.3045 5.3045 5.3045", "5.3045 -5.3045 -5.3045", "-5.3045 5.3045 -5.3045"], "supercell_matrices": {"80 sites": [[1, 0, 1], [0, 1, 1], [-1, -1, 0]]}}, "run_times": ["r²SCAN relaxation, force constants and local modes, in VASP, in the small cell (81 atoms): 3,642 s on 16 vCPUs (AMD EPYC).", "HSE06 relaxation and displacements, in VASP, in the small cell (81 atoms): 4,479 s on 32 vCPUs (AMD EPYC).", "PBEsol relaxation and displacements, in VASP, in the small cell (81 atoms): 612 s on 16 vCPUs (AMD EPYC).", "RPBE relaxation and displacements, in VASP, in the small cell (81 atoms): 908 s on 16 vCPUs (Intel Xeon).", "r²SCAN single point at another spin, in VASP, in the small cell (81 atoms): 307 s on 16 vCPUs (AMD EPYC)."]}